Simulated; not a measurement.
{"property": "nucleation of a metal on a surface: a small cluster, flat against heaped", "metal": "Ni", "atoms": 2, "substrate": "α-cristobalite SiO₂(101) with 4.9 single silanols per nm²", "series": ["Ni clusters on α-cristobalite SiO₂(101) with 4.9 single silanols per nm², by the number of atoms", "Clusters of 2 atoms on α-cristobalite SiO₂(101) with 4.9 single silanols per nm², by the metal", "Clusters of 2 Ni atoms, by the substrate"], "slab": "The slab was cut from the bulk crystal, with two sheets of tetrahedra. Its lowest layers are held at the bulk's places, and their cut bonds are capped with H. Its top was annealed with the learned potential PET-MAD-S 1.6, and r²SCAN+rVV10 then chose among several forms. Its cell has 112 atoms.", "method": "Plane-wave PAW DFT, with a dipole correction, a 2×2 k-mesh and 0.03 eV of Gaussian smearing, from which the energies are extrapolated to none. r²SCAN+rVV10 (cutoff 570 eV) chose the structures. PBEsol (510 eV) and rev-vdW-DF2 (510 eV) relaxed those again wherever they give a value, with no wider search. All are on r²SCAN+rVV10's lattice. HSE06+D3(BJ) (510 eV) gives single points on r²SCAN+rVV10's structures. In the DFT code each final energy had a search for lower electronic states with collinear spins, which doesn't try every magnetic order. There is no spin–orbit, zero-point or thermal term, and no vibrations were calculated. The free atom is in each method's lowest state, which needn't be the real atom's.", "search": "The learned potentials PET-MAD-S v1.6.0 and PET-OMat-S v1.0.0 (with D3) and a third one relaxed 350 random, grown and altered starts, and any that split or came within 4.3 Å of its periodic image was dropped. r²SCAN+rVV10 at 450 eV on a 1×1 k-mesh shifted off Γ began to relax 18 of their low structures, and went on with 9, of which 5 had the full settings. A potential also chose some of the relaxations' steps, but every structure here ends on DFT's own forces (at most 0.06 eV/Å, or 0.08 in the other relaxed methods).", "definitions": "A cluster is heaped if an atom sits on top of others, or stands over 1.2 Å above one and clearly further from the slab, so an upright one counts. Any other is called flat, and can be tilted, puckered or even three-dimensional. Either may be a saddle. One under which a bond of the slab has parted counts apart, as reacted. Reactions, alloying and defects weren't searched for. But for their difference, the energies are of the lower of flat and heaped, and a positive binding is a gain.", "known_errors": "This method missed our own marks against measurements. In r²SCAN+rVV10, dimers' binding on metals had a median error of 47% (0.09 eV; always guessing the measured median gives 34%), too strong in 6 of 14, with the right sign in 10 of 11 changes over 0.1 eV. Lone atoms' binding, nearly all on metals, had a median error of 26% (0.53 eV; always guessing the measured median gives 15%), too strong in 21 of 26, with the right sign in 48 of 62 changes over 0.1 eV. Whether the flat cluster of six is the lower gave the observed wetting in 50 of 59 pairs, and wrongly said 'wets' in 9 and 'does not wet' in 0, while guessing that metals alone are wetted gets 50. No nitride, silica or passivated face was among these. A search of twice the effort from another seed, on 25 random pairs of this sort, ended over 0.1 eV lower for 8 of 129 structures and as much higher for 1 (by at most 1.2 eV, or 11% of that one's binding against free atoms). It found 6 forms that the first hadn't, and missed 3. With a denser mesh (and a metal one layer thicker) or a wider sheet, the binding per atom of 12 clusters of four against free atoms moved by at most 0.09 eV (2%). Heaped less flat moved by at most 0.11 eV (10% of its mean size), but for one case whose new search missed the lowest heap, by 2.0 eV.", "doubts": ["Some of these results are doubtful; see the notes after them."], "energies_eV": {"heaped less flat, for the whole cluster (positive if flat is lower)": {"r²SCAN+rVV10": -0.09, "PBEsol": -0.11, "rev-vdW-DF2": -0.16, "HSE06+D3(BJ)": -0.05}, "binding per atom, against lone adatoms": {"r²SCAN+rVV10": 0.66, "PBEsol": 0.25, "rev-vdW-DF2": 0.49, "HSE06+D3(BJ)": 0.85}, "binding of the last atom, against a lone adatom": {"r²SCAN+rVV10": 1.32, "PBEsol": 0.5, "rev-vdW-DF2": 0.98, "HSE06+D3(BJ)": 1.69}, "energy per atom over the bulk metal": {"r²SCAN+rVV10": 3.0, "PBEsol": 3.18, "rev-vdW-DF2": 2.89}, "binding per atom, against free atoms": {"r²SCAN+rVV10": 1.84, "PBEsol": 2.28, "rev-vdW-DF2": 1.99, "HSE06+D3(BJ)": 1.5}}, "agreement_on_the_sign": {"heaped less flat, for the whole cluster (positive if flat is lower)": "too close to tell, as a value is within 0.05 eV of zero", "binding per atom, against lone adatoms": "all 4 methods agree"}, "reacted_over_the_lowest_intact_in_r²SCAN+rVV10_eV": -1.95, "structures_in_r²SCAN+rVV10": {"surface_cell_ang": [[12.86, 0.0], [-2.05, 12.69]], "flat": {"shape": "a line", "raised_atoms": 0, "distances_between_neighbours_ang": [2.13], "each_atom's_nearest_in_the_slab_ang": ["O 1.99", "O 2.03, H 2.21"], "heights_over_the_clean_slab's_highest_atom_but_H_ang": [1.01, 1.29], "largest_move_of_a_slab_atom_but_H_ang": 0.55, "bader_charge_e": 0.12, "atoms'_Hirshfeld_moments_muB": [0.9, 1.1], "moment_of_the_cell_muB": 2.0, "highest_filled_and_lowest_empty_level_on_the_mesh_from_the_vacuum_eV": [-3.47, -2.3], "binding_within_the_cluster_lifted_off_and_frozen_eV": 2.13, "binding_of_that_frozen_cluster_to_the_slab_eV": 1.47, "distance_to_its_periodic_image_ang": 11.0, "atoms_from_its_middle_ang": ["Ni -0.62 0.85 -0.14", "Ni 0.62 -0.85 0.14"], "nearest_slab_atoms_ang": ["O -1.94 2.07 -0.99", "O 2.03 -1.54 -1.15", "H -1.29 -1.27 -0.88", "H -2.86 1.80 -0.88", "H 2.03 -2.51 -1.25", "Si -1.57 2.60 -2.51", "Si 2.19 -0.70 -2.57", "O -1.99 -1.81 -1.37", "O 0.91 0.19 -2.94"]}, "heaped": {"shape": "a line", "raised_atoms": 1, "distances_between_neighbours_ang": [2.1], "each_atom's_nearest_in_the_slab_ang": ["O 2.03, H 2.21, O 2.25, H 2.31", "H 2.20, H 2.50"], "heights_over_the_clean_slab's_highest_atom_but_H_ang": [0.22, 2.1], "largest_move_of_a_slab_atom_but_H_ang": 0.52, "bader_charge_e": 0.17, "atoms'_Hirshfeld_moments_muB": [0.9, 1.2], "moment_of_the_cell_muB": 2.0, "highest_filled_and_lowest_empty_level_on_the_mesh_from_the_vacuum_eV": [-4.41, -3.07], "binding_within_the_cluster_lifted_off_and_frozen_eV": 2.15, "binding_of_that_frozen_cluster_to_the_slab_eV": 1.54, "distance_to_its_periodic_image_ang": 12.2, "atoms_from_its_middle_ang": ["Ni 0.27 -0.38 -0.94", "Ni -0.27 0.38 0.94"], "nearest_slab_atoms_ang": ["O 1.84 -1.56 -1.50", "H -1.29 1.30 -0.78", "H 1.35 1.52 -0.59", "O -0.93 -0.44 -2.84", "H 2.64 -1.35 -1.01", "O -1.77 1.78 -1.54", "O 2.08 2.09 -0.94", "Si -1.79 0.97 -2.94", "Si 1.92 -2.24 -3.00", "Si -1.09 -1.97 -3.43", "O 0.40 -2.59 -3.38"]}, "reacted": {"shape": "a line", "distances_between_neighbours_ang": [2.15], "each_atom's_nearest_in_the_slab_ang": ["H 1.64, O 2.02, O 2.15", "H 1.57, O 1.83"], "heights_over_the_clean_slab's_highest_atom_but_H_ang": [0.67, 0.86], "slab_bonds_parted": {"H–O": 1}, "largest_move_of_a_slab_atom_but_H_ang": 0.46, "bader_charge_e": 1.04, "atoms'_Hirshfeld_moments_muB": [1.1, 0.9], "moment_of_the_cell_muB": 2.0, "highest_filled_and_lowest_empty_level_on_the_mesh_from_the_vacuum_eV": [-4.12, -3.14], "distance_to_its_periodic_image_ang": 11.0, "atoms_from_its_middle_ang": ["Ni 0.95 -0.49 -0.09", "Ni -0.95 0.49 0.09"], "nearest_slab_atoms_ang": ["H -0.01 -0.14 1.19", "O -2.05 1.32 -1.11", "O 2.02 -1.91 -1.06", "O 1.89 1.34 -0.74", "H 1.68 1.87 0.04", "H 2.97 -1.88 -0.83", "Si -2.10 0.57 -2.52", "O -1.23 -0.81 -2.62", "H -2.06 3.47 -0.80", "Si 1.71 -2.64 -2.53"]}}, "states_in_HSE06+D3(BJ)": {"flat": {"moment_of_the_cell_muB": 2.0, "highest_filled_and_lowest_empty_level_on_the_mesh_from_the_vacuum_eV": [-4.35, -1.6]}, "heaped": {"moment_of_the_cell_muB": 2.0, "highest_filled_and_lowest_empty_level_on_the_mesh_from_the_vacuum_eV": [-5.24, -1.73]}, "clean slab": {"band_edges_from_the_vacuum_on_a_2x2_mesh_through_Gamma_eV": [-9.17, -1.4]}, "D3's_part_of_heaped_less_flat_which_can_jump_with_coordination_eV": -0.03}, "lone_adatom": {"binding_against_the_free_atom_eV": {"r²SCAN+rVV10": 1.18, "PBEsol": 2.03, "rev-vdW-DF2": 1.5, "HSE06+D3(BJ)": 0.65}, "in_r²SCAN+rVV10": {"each_atom's_nearest_in_the_slab_ang": ["O 1.86, O 1.88"], "heights_over_the_clean_slab's_highest_atom_but_H_ang": [-0.07], "largest_move_of_a_slab_atom_but_H_ang": 0.3, "bader_charge_e": 0.11, "atoms'_Hirshfeld_moments_muB": [0.0], "moment_of_the_cell_muB": 0.0, "highest_filled_and_lowest_empty_level_on_the_mesh_from_the_vacuum_eV": [-3.09, -1.61]}}, "free_atom's_unpaired_electrons": {"r²SCAN+rVV10": 2.0, "PBEsol": 2.0, "rev-vdW-DF2": 2.0, "HSE06+D3(BJ)": 2.0}, "bulk_metal_cohesive_energy_eV": {"r²SCAN+rVV10": 4.85, "PBEsol": 5.46, "rev-vdW-DF2": 4.88}, "clean_slab_in_r²SCAN+rVV10": {"band_edges_from_the_vacuum_on_a_2x2_mesh_through_Gamma_eV": [-8.31, -1.59]}, "notes_on_the_results": {"doubts": ["Under the flat cluster, a slab atom over 4.5 Å away moved by 1.3 Å, so its energy may include a change of the surface itself.", "With 2 Ni a reacted structure lies lower in r²SCAN+rVV10, so the intact ones that the energies use are only metastable.", "The program questioned the state or energy of the free atom in rev-vdW-DF2 (unconfirmed_state)."]}, "run_times": ["relaxations with a learned potential, and not DFT, 6 runs (113 to 114 atoms): 1 to 16 s each on one shared H100.", "search for a cluster's structures on the learned potential PET-MAD-S v1.6.0, 2 runs (113 to 114 atoms): 631 to 1,134 s each on 8 vCPUs (AMD EPYC).", "search for a cluster's structures on the learned potential PET-OMat-S v1.0.0, 2 runs (113 to 114 atoms): 774 to 1,170 s each on 8 vCPUs (AMD EPYC, Intel Xeon).", "r²SCAN+rVV10 points of a first look at a cluster, in the DFT code, 15 runs (113 to 114 atoms): 121 to 709 s each on 8 vCPUs (AMD EPYC, Intel Xeon).", "r²SCAN+rVV10 points of a first look at a cluster (first steps chosen on PET-MAD-S v1.6.0, corrected to them), in the DFT code, 7 runs (113 to 114 atoms): 138 to 443 s each on 8 vCPUs (AMD EPYC, Intel Xeon).", "r²SCAN+rVV10 points of a first look at a cluster (first steps chosen on PET-OMat-S v1.0.0, corrected to them), in the DFT code, 4 runs (113 to 114 atoms): 164 to 390 s each on 8 vCPUs (AMD EPYC, Intel Xeon).", "r²SCAN+rVV10 points that relax a cluster, in the DFT code, 7 runs (114 atoms): 219 to 649 s each on 8 vCPUs (AMD EPYC, Intel Xeon).", "r²SCAN+rVV10 points that relax a cluster (first steps chosen on PET-OMat-S v1.0.0, corrected to them), in the DFT code (114 atoms): 600 s on 8 vCPUs (Intel Xeon).", "r²SCAN+rVV10 points that relax a cluster (first steps chosen on PET-MAD-S v1.6.0, corrected to them), in the DFT code, 2 runs (113 to 114 atoms): 37 to 98 s each on 8 vCPUs (AMD EPYC).", "r²SCAN+rVV10 points that relax a cluster, with the search for lower states, in the DFT code, 4 runs (114 atoms): 557 to 1,813 s each on 16 vCPUs (AMD EPYC, Intel Xeon).", "r²SCAN+rVV10 points that relax a cluster, with the search for lower states (first steps chosen on PET-MAD-S v1.6.0, corrected to them), in the DFT code, 2 runs (113 to 114 atoms): 242 to 1,056 s each on 16 vCPUs (AMD EPYC, Intel Xeon).", "PBEsol points that relax a cluster, with the search for lower states, in the DFT code, 2 runs (114 atoms): 565 to 636 s each on 16 vCPUs (AMD EPYC 9755, Intel Xeon).", "rev-vdW-DF2 points that relax a cluster, with the search for lower states, in the DFT code, 2 runs (114 atoms): 613 to 1,470 s each on 16 vCPUs (AMD EPYC, Intel Xeon).", "HSE06+D3(BJ) single point of a cluster on its slab, with the search for lower states, in the DFT code, 2 runs (114 atoms): 1,483 to 3,327 s each on 32 vCPUs (AMD EPYC).", "r²SCAN+rVV10 single points of a cluster lifted off its slab, with the search for lower states, in the DFT code, 2 runs (2 atoms): 259 to 576 s each on 8 vCPUs (AMD EPYC 9755, Intel Xeon).", "r²SCAN+rVV10 relaxation of a clean slab (112 atoms): 195 s on 16 vCPUs (AMD EPYC).", "test of whether clusters break a slab's bonds, on the learned potential PET-MAD-S v1.6.0 (116 atoms): 462 s on 4 vCPUs (AMD EPYC).", "test of whether clusters break a slab's bonds, on the learned potential PET-OMat-S v1.0.0 (116 atoms): 351 s on 4 vCPUs (AMD EPYC).", "drawing of a cluster's random starts, 14 runs (113 to 118 atoms): 2 to 3 s each on 4 vCPUs (AMD EPYC).", "PBEsol relaxation of a clean slab, 2 runs (112 atoms): 44 to 84 s each on 16 vCPUs (AMD EPYC).", "PBEsol points that relax a cluster, with the search for lower states (first steps chosen on PET-MAD-S v1.6.0, corrected to them), in the DFT code (113 atoms): 339 s on 16 vCPUs (Intel Xeon).", "rev-vdW-DF2 relaxation of a clean slab, 2 runs (112 atoms): 49 to 113 s each on 16 vCPUs (AMD EPYC).", "rev-vdW-DF2 points that relax a cluster, with the search for lower states (first steps chosen on PET-MAD-S v1.6.0, corrected to them), in the DFT code (113 atoms): 100 s on 16 vCPUs (AMD EPYC).", "HSE06+D3(BJ) single point of a cluster on its slab, with the search for lower states, in the DFT code (113 atoms): 78 s on one H200.", "r²SCAN+rVV10 single point of a clean slab, with the search for lower states, in the DFT code (112 atoms): 94 s on 16 vCPUs (AMD EPYC).", "r²SCAN+rVV10 states of a free atom in the DFT code (1 atoms): 123 s on 8 vCPUs (AMD EPYC).", "r²SCAN+rVV10 relaxation of a bulk metal in the DFT code (1 atoms): 11 s on 8 vCPUs (AMD EPYC).", "r²SCAN+rVV10 single point of a clean slab, for its band edges, in the DFT code (112 atoms): 8 s on one H200.", "PBEsol single point of a clean slab, with the search for lower states, in the DFT code (112 atoms): 57 s on 16 vCPUs (AMD EPYC).", "PBEsol states of a free atom in the DFT code (1 atoms): 27 s on 8 vCPUs (AMD EPYC).", "PBEsol relaxation of a bulk metal in the DFT code (1 atoms): 9 s on 8 vCPUs (AMD EPYC).", "rev-vdW-DF2 single point of a clean slab, with the search for lower states, in the DFT code (112 atoms): 94 s on 16 vCPUs (AMD EPYC).", "rev-vdW-DF2 states of a free atom in the DFT code (1 atoms): 324 s on 8 vCPUs (AMD EPYC).", "rev-vdW-DF2 relaxation of a bulk metal in the DFT code (1 atoms): 10 s on 8 vCPUs (AMD EPYC).", "HSE06+D3(BJ) single point of a clean slab, with the search for lower states, in the DFT code (112 atoms): 38 s on one H200.", "HSE06+D3(BJ) states of a free atom in the DFT code (1 atoms): 253 s on 8 vCPUs (AMD EPYC).", "HSE06+D3(BJ) single point of a clean slab, for its band edges, in the DFT code (112 atoms): 12 s on one H200."]}